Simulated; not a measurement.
{"property": "binding of a point defect to a dislocation", "host": "Al", "host_structure": "fcc", "dislocation": "1/2⟨110⟩ edge dislocation", "burgers_vector": "1/2⟨110⟩, 2.84 Å long", "line": "⟨112⟩", "glide_plane": "{111}", "defect": "Sb in place of Al", "series": ["Substitutes for Al, and its vacancy, at the 1/2⟨110⟩ edge dislocation in Al, by defect", "Sb in place of Al at the dislocations of Al, by dislocation", "Substitutional Sb at the 1/2⟨110⟩ edge dislocation in fcc elements, by host"], "definition": "The defect's energy in the perfect crystal less that at its best place found at the core, each over the same cell without it, so that a positive value means attraction. The defect is defined by the atoms added and removed, and may take any shape.", "cell": "A periodic cell of 744 atoms, 9.8 Å long along the line, has two straight dislocations of opposite sign. Each lies 25 Å from the nearest other, and the cell was strained to cancel its mean normal stresses across the line, which leaves shear stresses of up to 0.4 GPa. Like dislocations repeat every 44 Å on a glide plane, which makes a split or spread core narrower than a lone one. One dislocation takes the defect.", "method": "Plane-wave PAW DFT in our DFT code, at 0 K, with no vibrations or spin–orbit coupling. Every run has a cutoff of 330 eV (the middle of its fade, and below the program's default for many elements) and Gaussian smearing of 0.25 eV. PBEsol relaxed the structures, at its own lattice. The values in r²SCAN and RPBE are single points on those, scaled to each one's own volume. Each supercell's energy follows our DFT code's search for lower electronic states, magnetic ones included. The reference is a perfect supercell of 288 atoms with the same length along the line. Forces are under 0.02 eV/Å, with the atoms over 11 Å across the line from the defect held, on a 1×1×2 k-mesh that is shifted by a quarter step. Half-shifted meshes of 2×2×7 and 3×3×7 in the two cells, run from the same moments with no new search, change PBEsol's binding by +0.00 eV, which is added to each method's value. They also decide between places within 0.08 eV.", "search": "At the core the learned potential PET-MAD made 45 relaxations, from unlike sites and from random leaps. DFT relaxed 6 structures: the lowest of those and some sites picked for their strain or bonding. The perfect crystal was searched likewise, with 1 in DFT.", "known_errors": "This kind of calculation narrowly missed its check against measurements. r²SCAN gave 9 of 13 bindings within a factor of 1.5 (median error 18%), while H in Al, N in Fe, O in Ta and Ag in Al were 36 to 70% too weak. Differences between like cases had 13 of 16 signs right, but a median error of 53%, where 50% was allowed. That covers only the hosts Al, Fe, Ni, Cu, Ag, Ta and W. In a test with embedded-atom potentials, this cell bound a vacancy 16% more strongly in Al and 26% more strongly in Cu than a cell over twice as wide. In 5 DFT repeats, a line at least half as long again changed the binding by 0.015 eV (3%) on average. In 11 random cases, a search twice as wide and from another seed changed none by over 0.03 eV (3%). On nine bindings in Al, Cu, Mo and W, eight of them in smaller cells, r²SCAN in VASP differed by 0.012 eV (2%) on average, and by at most 0.035 eV (9%). On 27 in Al, Nb and Ta it differed by 0.029 eV (4%) on average, and most for Fe, whose moments differed too: by 0.12 eV (14%) in Ta, and by 0.23 eV in Nb, where our DFT code found no binding. In 58 tests of r²SCAN, PBEsol and RPBE on small cells, these settings gave forces within 0.5% of those at 600 eV with the default cores.", "binding_energy_eV": {"PBEsol": 0.53, "r²SCAN": 0.64, "RPBE": 0.56}, "agreement": "All find attraction. They span 0.11 eV, or 19% of their mean size.", "by_place": {"about": "PBEsol's binding at each unlike place that it relaxed, on the relaxations' mesh, plus the finer meshes' change of the best place's binding. So the other rows can be 0.1 eV off.", "columns": ["x from the core's middle (Å)", "y", "the clean site's volume (% over the crystal's)", "nearest atoms", "binding (eV)"], "rows": [[-0.9, 1.4, 7.5, "12 Al at 2.85–3.34 Å", 0.53], [2.2, 1.4, 7.9, "13 Al at 2.86–3.57 Å", 0.5], [-2.4, 1.5, 8.0, "13 Al at 2.86–3.55 Å", 0.49], [3.4, -12.7, 0.0, "12 Al at 2.92–2.96 Å", -0.01, "between the dislocations"], [4.6, -0.9, -1.9, "11 Al at 2.78–3.06 Å", -0.05], [3.3, -3.4, -2.4, "12 Al at 2.81–3.06 Å", -0.14]]}, "structures_in_PBEsol": {"about": "Of the main states. Atoms are given in Å from the guest, with z along the line, and at the core y normal to {111}. The crystal's nearest neighbours are 2.84 Å apart. A Löwdin charge depends on its basis, and suits only a comparison of the two places.", "clean_core": {"atoms_unlike_the_crystal's_by_common_neighbour_analysis_in_4.92_ang_of_line": {"hcp": 7, "other": 8}}, "at_the_core": {"ang_from_the_core's_middle": 1.7, "side": "away from the extra half-plane (stretched)", "clean_site's_Voronoi_volume_percent_over_the_crystal's": 7.5, "nearest_atoms": "12 Al at 2.85–3.34 Å", "ang_off_its_site": 0.2, "host_atoms_that_moved_over_0.3_bonds": 0, "Lowdin_charge_e": 0.28, "moment_added_to_the_cell_muB": 0.0, "atoms": ["Sb 0.00 0.00 0.00", "Al 0.11 -2.60 -1.15", "Al 0.02 2.15 -1.87", "Al -1.67 2.20 0.79", "Al 1.72 2.16 0.81", "Al 1.85 -0.10 -2.41", "Al -1.86 -0.09 -2.48", "Al -1.70 -0.10 2.60", "Al -1.23 -2.54 1.35", "Al 1.70 -0.12 2.66", "Al 1.44 -2.52 1.32", "Al -3.33 -0.05 -0.01", "Al 3.33 -0.11 0.08", "Al -2.55 -2.47 -1.07", "Al 0.01 2.08 3.22", "Al 2.76 -2.51 -1.11", "Al -3.10 2.24 -1.71", "Al 3.17 2.18 -1.68"]}, "in_the_perfect_crystal": {"nearest_atoms": "12 Al at 2.93–2.94 Å", "ang_off_its_site": 0.0, "host_atoms_that_moved_over_0.3_bonds": 0, "Lowdin_charge_e": 0.33, "moment_added_to_the_cell_muB": 0.0, "atoms": ["Sb 0.00 0.00 0.00", "Al -1.47 0.00 2.53", "Al 1.47 0.00 -2.53", "Al 1.47 0.00 2.53", "Al -1.47 0.00 -2.53", "Al -1.47 2.40 0.84", "Al 1.47 -2.40 -0.84", "Al 1.47 2.40 0.84", "Al -1.47 -2.40 -0.84", "Al 0.00 2.40 -1.70", "Al 0.00 -2.40 1.70", "Al 2.94 0.00 0.00", "Al -2.94 0.00 0.00", "Al 0.00 2.31 3.26", "Al 0.00 -2.32 -3.26", "Al 2.84 2.31 -1.64", "Al -2.84 -2.31 1.64", "Al -2.84 2.31 -1.64", "Al 2.84 -2.32 1.64"]}}, "run_times": ["PBEsol relaxation of the host alone in the dipole's cell, with a search for lower electronic states, in our DFT code (744 atoms): 41 s on one H100.", "a search of a defect's sites and shapes, with the learned potential PET-MAD, 2 runs (288 to 744 atoms): 92 to 188 s each on 16 vCPUs (AMD EPYC).", "PBEsol relaxation of the defect in the dipole's cell, with a search for lower electronic states, in our DFT code, 6 runs (744 atoms): 44 to 46 s each on one H100.", "PBEsol single point of the host alone in the dipole's cell, on a finer mesh, in our DFT code (744 atoms): 31 s on one H100.", "PBEsol single point of the defect in the dipole's cell, on a finer mesh, in our DFT code, 3 runs (744 atoms): 31 to 32 s each on one H100.", "r²SCAN single point of the defect in the dipole's cell, with a search for lower electronic states, in our DFT code (744 atoms): 48 s on one H100.", "r²SCAN single point of the host alone in the dipole's cell, with a search for lower electronic states, in our DFT code (744 atoms): 47 s on one H100.", "RPBE single point of the defect in the dipole's cell, with a search for lower electronic states, in our DFT code (744 atoms): 39 s on one H100.", "RPBE single point of the host alone in the dipole's cell, with a search for lower electronic states, in our DFT code (744 atoms): 30 s on one H200.", "PBEsol relaxation of the host alone in the perfect supercell, with a search for lower electronic states, in our DFT code (288 atoms): 209 s on 8 vCPUs (AMD EPYC).", "PBEsol relaxation of the defect in the perfect supercell, with a search for lower electronic states, in our DFT code (288 atoms): 393 s on 8 vCPUs (Intel Xeon).", "PBEsol single point of the host alone in the perfect supercell, on a finer mesh, in our DFT code (288 atoms): 161 s on 32 vCPUs (AMD EPYC).", "PBEsol single point of the defect in the perfect supercell, on a finer mesh, in our DFT code (288 atoms): 1,000 s on 32 vCPUs (Intel Xeon).", "r²SCAN single point of the defect in the perfect supercell, with a search for lower electronic states, in our DFT code (288 atoms): 414 s on 8 vCPUs (Intel Xeon).", "r²SCAN single point of the host alone in the perfect supercell, with a search for lower electronic states, in our DFT code (288 atoms): 309 s on 8 vCPUs (AMD EPYC).", "RPBE single point of the defect in the perfect supercell, with a search for lower electronic states, in our DFT code (288 atoms): 287 s on 8 vCPUs (Intel Xeon).", "RPBE single point of the host alone in the perfect supercell, with a search for lower electronic states, in our DFT code (288 atoms): 231 s on 8 vCPUs (AMD EPYC)."]}